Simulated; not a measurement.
{"material": "P2₁3 FeSi(110) on C2/m SrBi₂O₄(100)", "family": "junctions of semiconductors and insulators", "design": {"substrate": "SrBi2O4", "film": "FeSi", "fit": 1}, "method": "One abrupt interface between two stoichiometric slabs in vacuum, at 0 K, with the film strained to the substrate. Indices are on the axes of each space group's standard setting. Each crystal was relaxed beforehand in r²SCAN+rVV10 in VASP. The learned potential PET-MAD ranked its faces and endings, and with D3 chose the arrangement, and but for magnetic metals and some other magnets set the film's thinning and inner displacements and each slab's far face, which DFT holds as they are. r²SCAN+rVV10 in our DFT code (PAW, 480 eV, dipole correction) relaxed up to 6 Å on each side of the interface, and the same atoms of each slab alone, for up to three pairs of endings. The values are those of the pair with the highest work of separation less the cost of its two cuts, which is the potential's less what the bare slabs gain in DFT. Band edges are those of the unstrained bulk crystals in HSE06, plus any spin–orbit shift from r²SCAN in VASP, lined up by the atoms' potentials in each slab's middle, and followed to the interface along any field there.", "check_against_measurements": {"summary": "The valence offsets were compared with published measurements on 103 pairs, whatever face was measured, and the conduction offsets on 40, many of them derived from measured gaps. They were 0.91 and 0.93 eV off (root mean square). Half of the valence offsets were within 0.38 eV, but 19 missed by over 1 eV, and the worst by 3.9 eV. Sorted afterwards, those with a face that is said to be made neutral by a partly filled plane, or with a warning of a field, did no better than predicting no change, and those with a gap of over 6 eV were about 1.2 eV off. The work and the dipole are unchecked. About a fifth of the library was added after this comparison: most of its magnets, ordered alloys and semimetals, every crystal of over 24 atoms, and those with Pr, Nd or a noble gas.", "properties": {"valence offset": {"bar": "missed, with a mean error in a change of 0.92 eV, against a bar of 0.35 and 1.76 for predicting no change", "least_change_taken_as_resolved": "0.95 eV"}, "conduction offset": {"bar": "missed, with a mean error in a change of 0.70 eV, against a bar of 0.35 and 1.42 for predicting no change", "least_change_taken_as_resolved": "0.95 eV"}}}, "known_limit": "Our DFT code often warns that a k-mesh, which is shifted off Γ, lacks the crystal's symmetry. For 107 bulk crystals with that warning, the HSE06 gaps were within 0.1 eV of VASP's. Its effect on the slabs is untested.", "warnings": ["FeSi is taken to have no magnetic order, and so has no spin here, whether or not r²SCAN would give it a moment.", "Nothing tests how far the two crystals would react in time, or whether this interface could be grown. Other faces, endings or oxygen contents can give very different values."], "caution": "Some of these results are doubtful; see the notes after them.", "substrate": {"formula": "SrBi2O4", "space_group": "C2/m", "lattice_lengths_A": [19.207, 4.337, 6.036], "face": "(100)", "cells_in_the_ending": 1, "outer_planes_before_relaxing": "BiO₂, Bi at 0.4 Å, O at 1.9 Å, O at 2.5 Å", "on_the_relaxed_bare_face": "each element's outermost atom lies at a depth of 0.0 Å for Bi, 0.3 Å for O and 3.1 Å for Sr", "hse06_gap_eV": 3.53, "r2scan_rvv10_gap_without_spin_orbit_coupling_eV": 2.99, "spin_orbit_coupling_included": true, "bare_ionisation_energy_eV": 5.38, "bare_electron_affinity_eV": 1.85}, "film": {"formula": "FeSi", "space_group": "P2_13", "lattice_lengths_A": [4.399, 4.399, 4.399], "face": "(110)", "cells_in_the_ending": 1, "outer_planes_before_relaxing": "Si, FeSi at 0.6 Å, Fe₂ at 1.3 Å, FeSi at 2.1 Å", "on_the_relaxed_bare_face": "each element's outermost atom lies at a depth of 0.0 Å for Si and 0.6 Å for Fe", "note": "The lattice lengths are the unstrained crystal's, and the bare levels the strained film's.", "hse06_gap_eV": 1.46, "r2scan_rvv10_gap_without_spin_orbit_coupling_eV": 0.33, "spin_orbit_coupling_included": false, "bare_ionisation_energy_eV": 5.9, "bare_electron_affinity_eV": 4.45}, "fit": "1 cell of FeSi(110) on 1 of SrBi₂O₄(100), with [001] along [010], in 26.2 Å² and 92 atoms; the film is strained by −1.4% and −3.0% in the plane and +1.6% along its normal", "values": {"valence_offset_eV": 2.48, "conduction_offset_eV": 0.4, "work_of_separation_J_per_m2": 0.61, "shortest_distance_across_A": 1.81, "interface_dipole_eV": 2.99, "alignment": "staggered (type II), with the lower conduction edge in SrBi₂O₄ and the higher valence edge in FeSi"}, "standard_errors": {}, "definitions": {"valence_offset_eV": "The film's valence edge less the substrate's.", "conduction_offset_eV": "The film's conduction edge less the substrate's.", "work_of_separation_J_per_m2": "The energy to part the interface into two relaxed slabs, with the film still strained.", "shortest_distance_across_A": "The shortest distance between an atom of the substrate and one of the film.", "interface_dipole_eV": "How far joining raises the film's levels against the substrate's, from where a common vacuum level puts them."}, "search": ["the learned potential PET-MAD, with D3's dispersion, relaxed 32 placings, and has a work of separation of 0.80 J/m² for this one", "SrBi₂O₄ ends, before relaxing and in one cell of its face, in BiO₂, Bi at 0.4 Å, O at 1.9 Å, O at 2.5 Å", "FeSi ends, before relaxing and in one cell of its face, in Si, FeSi at 0.6 Å, Fe₂ at 1.3 Å, FeSi at 2.1 Å", "FeSi is chiral, and the search may have laid it in either hand"], "other_endings": [], "bonding": "shortest distance across 1.81 Å (Si–O, the film's atom first); contacts within 1.17 times their covalent radii and 0.7 Å of both atoms' shortest: Si–O 3.8 per nm² at 1.81 Å, Fe–Bi 3.8 per nm² at 2.56 Å", "structure": {"cell_A": [[4.337, 0.0, 0.0], [0.0, 6.036, 0.0], [0.0, 0.0, 57.6]], "symbols": "Bi O O Bi O O Sr Sr O O Bi O O Bi Bi O O Bi O O Sr Sr O O Bi O O Bi Si Fe Si Fe Fe Fe Si Si Si Fe Si Fe Fe Fe Si Si Si Fe Si Fe Fe Fe Si Si Si Fe Si Fe Fe Fe Si Si Si Fe Si Fe Fe Fe Si Si Si Fe Si Fe Fe Fe Si Si Si Fe Si Fe Fe Fe Si Si Si Fe Si Fe Fe Fe Si Si", "substrate_atoms": 28, "positions_from_the_learned_potential_A": [[2.17, 3.1, 7.3], [0.0, 3.73, 7.59], [2.17, 5.21, 7.64], [4.34, 5.89, 7.72], [2.17, 2.38, 9.19], [0.0, 5.84, 9.73], [0.0, 3.43, 10.35], [2.17, 0.56, 10.88], [2.17, 4.19, 11.5], [0.0, 1.6, 12.04], [2.17, 4.11, 13.52], [0.0, 4.8, 13.67], [2.17, 0.24, 13.67], [4.34, 0.89, 13.96], [0.0, 3.79, 16.85], [2.17, 4.43, 17.13], [0.0, 5.92, 17.14], [2.17, 0.56, 17.29], [4.34, 3.08, 18.76], [2.17, 0.48, 19.31], [2.17, 4.12, 19.93], [4.33, 1.21, 20.33], [4.33, 4.9, 21.06], [2.19, 2.24, 21.71], [4.33, 4.5, 23.03], [2.16, 5.31, 22.97], [4.33, 0.6, 23.86], [2.15, 1.35, 23.6], [2.16, 5.38, 50.3], [4.33, 4.85, 49.72], [1.27, 3.01, 49.74], [3.42, 2.54, 49.07], [1.24, 0.92, 48.88], [2.19, 4.62, 48.14], [3.46, 0.43, 48.32], [4.29, 4.0, 47.6], [2.11, 2.43, 47.23], [4.33, 1.8, 46.63], [1.31, 0.01, 46.64], [3.39, 5.49, 45.93], [1.22, 3.96, 45.76], [2.18, 1.62, 45.07], [3.47, 3.42, 45.06], [4.28, 0.96, 44.49], [2.11, 5.48, 44.08], [0.01, 4.81, 43.49], [1.31, 3.02, 43.5], [3.38, 2.47, 42.78], [1.22, 0.95, 42.62], [2.18, 4.64, 41.92], [3.48, 0.4, 41.9], [4.28, 3.98, 41.33], [2.11, 2.46, 40.92], [0.01, 1.79, 40.33], [1.31, 0.0, 40.34], [3.38, 5.49, 39.62], [1.22, 3.97, 39.46], [2.18, 1.63, 38.76], [3.48, 3.42, 38.74], [4.28, 0.96, 38.17], [2.11, 5.48, 37.76], [0.01, 4.81, 37.17], [1.31, 3.02, 37.18], [3.38, 2.47, 36.46], [1.22, 0.95, 36.31], [2.18, 4.64, 35.6], [3.48, 0.4, 35.59], [4.28, 3.98, 35.01], [2.11, 2.46, 34.6], [0.01, 1.79, 34.01], [1.31, 0.0, 34.02], [3.38, 5.49, 33.3], [1.22, 3.97, 33.15], [2.18, 1.63, 32.44], [3.48, 3.42, 32.43], [4.28, 0.96, 31.85], [2.11, 5.48, 31.44], [0.01, 4.81, 30.86], [1.31, 3.02, 30.87], [3.39, 2.47, 30.16], [1.22, 0.95, 29.99], [2.17, 4.64, 29.31], [3.48, 0.39, 29.27], [4.28, 4.0, 28.7], [2.12, 2.45, 28.3], [0.03, 1.83, 27.73], [1.31, 6.03, 27.65], [3.4, 5.49, 27.09], [1.24, 3.93, 26.86], [2.18, 1.6, 26.14], [3.44, 3.45, 26.21], [4.31, 0.8, 25.63]], "relaxed_positions_A": [[2.17, 3.1, 7.3], [0.0, 3.73, 7.59], [2.17, 5.21, 7.64], [4.34, 5.89, 7.72], [2.17, 2.38, 9.19], [0.0, 5.84, 9.73], [0.0, 3.43, 10.35], [2.17, 0.56, 10.88], [2.17, 4.19, 11.5], [0.0, 1.6, 12.04], [2.17, 4.11, 13.52], [0.0, 4.8, 13.67], [2.17, 0.24, 13.67], [4.34, 0.89, 13.96], [0.0, 3.79, 16.85], [2.17, 4.43, 17.13], [0.0, 5.92, 17.14], [2.17, 0.56, 17.29], [4.34, 3.08, 18.76], [2.17, 0.49, 19.29], [2.17, 4.14, 19.99], [4.34, 1.22, 20.39], [4.33, 4.91, 21.06], [2.2, 2.23, 21.67], [4.33, 4.53, 23.06], [2.16, 5.34, 22.95], [4.34, 0.64, 23.83], [2.15, 1.39, 23.6], [2.17, 5.36, 50.3], [4.33, 4.83, 49.71], [1.27, 3.0, 49.73], [3.42, 2.52, 49.06], [1.24, 0.91, 48.88], [2.19, 4.6, 48.14], [3.46, 0.42, 48.31], [4.29, 3.98, 47.6], [2.11, 2.42, 47.23], [4.34, 1.78, 46.63], [1.31, 0.0, 46.64], [3.39, 5.48, 45.93], [1.22, 3.95, 45.75], [2.18, 1.61, 45.07], [3.48, 3.4, 45.05], [4.28, 0.95, 44.49], [2.11, 5.46, 44.07], [0.01, 4.8, 43.48], [1.31, 3.01, 43.5], [3.39, 2.45, 42.78], [1.22, 0.94, 42.62], [2.18, 4.63, 41.91], [3.48, 0.39, 41.9], [4.28, 3.96, 41.33], [2.11, 2.45, 40.91], [0.01, 1.78, 40.32], [1.31, -0.01, 40.34], [3.39, 5.47, 39.62], [1.22, 3.96, 39.46], [2.18, 1.61, 38.75], [3.48, 3.4, 38.74], [4.28, 0.95, 38.17], [2.11, 5.46, 37.75], [0.01, 4.8, 37.16], [1.31, 3.01, 37.18], [3.39, 2.45, 36.46], [1.22, 0.94, 36.3], [2.18, 4.63, 35.59], [3.48, 0.39, 35.58], [4.28, 3.96, 35.01], [2.11, 2.45, 34.59], [0.01, 1.78, 34.0], [1.31, -0.01, 34.02], [3.39, 5.47, 33.3], [1.22, 3.96, 33.14], [2.18, 1.61, 32.43], [3.48, 3.4, 32.42], [4.28, 0.95, 31.85], [2.11, 5.46, 31.43], [0.01, 4.8, 30.87], [1.31, 3.01, 30.86], [3.39, 2.45, 30.16], [1.22, 0.94, 29.99], [2.17, 4.63, 29.3], [3.49, 0.37, 29.27], [4.28, 3.98, 28.7], [2.11, 2.43, 28.31], [0.01, 1.79, 27.72], [1.31, 6.0, 27.63], [3.4, 5.46, 27.06], [1.25, 3.9, 26.87], [2.17, 1.63, 26.14], [3.46, 3.43, 26.2], [4.29, 0.82, 25.63]], "largest_force_eV_per_A": 0.046}, "notes_on_the_results": {"warnings": ["Alone, the slab of FeSi has states deep in its gap, as a face that isn't fully reconstructed does. Its bare levels, the dipole and the work may therefore be far from a real surface's, and so may the line-up where the crystals hardly bond.", "The joined cell has next to no gap in r²SCAN, so the offsets depend on how the states there are filled."]}, "run_times": ["structure search with the learned potential PET-MAD and D3 (92 atoms): 161 s on 16 vCPUs (Intel Xeon).", "r²SCAN+rVV10 potentials and edges of a bulk crystal in our DFT code, 2 runs (8 to 14 atoms): 6 to 9 s each on 16 vCPUs (AMD EPYC).", "HSE06 band edges of a bulk crystal in our DFT code, 2 runs (8 to 14 atoms): 10 to 13 s each on 16 vCPUs (AMD EPYC).", "r²SCAN+rVV10 relaxation of a slab in our DFT code, 3 runs (28 to 92 atoms): 34 to 835 s each on 16 vCPUs (AMD EPYC, Intel Xeon).", "r²SCAN+rVV10 single point of a slab in our DFT code, 3 runs (28 to 92 atoms): 15 to 123 s each on 16 vCPUs (AMD EPYC)."]}